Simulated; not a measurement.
{"formula": "Mn5Te8", "space_group": "C2/m", "property": "magnetic ground state among collinear orders", "method": {"name": "r²SCAN+rVV10", "program": "dft", "known_error": "On metals of V to Ni other than oxides and halides in our tests, it told rightly whether a magnet has a net moment or is an antiferromagnet in 82 of 96, made strong magnets' net moments 14% too large on average, and gave moments to 13 of 22 that have no magnetic order. Its competing phases and elements may have used any of our builds. Put on one zero, their energies agreed within 0.13 meV per atom in nine of ten, but about one magnetic run in fifty ended in another state."}, "notes": ["The moments are spins alone, and a site's is that within a sphere whose radius is about 0.4 of its atom's shortest bond.", "A label such as Mn1 counts that element's sites, in the structure's order.", "The values with spin–orbit coupling rest on a further run, with no atom moved and the spins started along c. All the others leave it out.", "The polarisation is averaged over about 0.1 eV.", "Moments that are too large can reverse the polarisation's sign, as they do in iron.", "In our tests, without rVV10, r²SCAN made most magnetic metals' net moments too large, a few by over half. A weak moment can be several times too large, and even a large one may not be real.", "r²SCAN's large moments on Mn made several metals' volumes over 5% too large in our tests."], "caution": "Some of these results are doubtful; see the notes after them.", "values": {"magnetic_order": "ferromagnetic", "kind_of_order_is_decided_in_this_method": true, "net_moment_μB_per_formula_unit": 19.1, "magnetisation_T": 0.66, "site_moments_μB": {"Mn1": 4.07, "Mn2": 3.98, "Mn3": 3.98, "Te1": -0.15, "Te2": -0.18, "Te3": -0.15}, "spin_polarisation_at_fermi_level_percent": 92, "with_spin_orbit": {"sizes_of_spin_moments_μB": {"Mn": 4.0, "Te": 0.15}, "net_spin_moment_μB_per_formula_unit": 19.24}, "without_it_on_the_same_k_points": {"sizes_of_spin_moments_μB": {"Mn": 4.0, "Te": 0.16}, "net_spin_moment_μB_per_formula_unit": 19.06}, "list_of_orders": [{"order": "parallel spins", "energy_meV_per_magnetic_atom": 0}, {"order": "spins opposed in all of the Mn1–Mn3 pairs at 3.17 Å, none of the Mn2–Mn2 pairs at 3.75 Å and none of the Mn2–Mn3 pairs at 3.86 Å", "energy_meV_per_magnetic_atom": 42}, {"order": "spins opposed in all of the Mn1–Mn3 pairs at 3.17 Å, none of the Mn2–Mn2 pairs at 3.75 Å and all of the Mn2–Mn3 pairs at 3.86 Å", "energy_meV_per_magnetic_atom": 70}]}, "structure": {"cell": {"a": 12.175, "b": 8.019, "c": 9.164, "beta": 131.03}, "sites": [["Mn", "2a", 0, 0, 0], ["Mn", "4h", 0, 0.266, 0.5], ["Mn", "4i", 0.2653, 0, 0.0113], ["Te", "4i", 0.0294, 0, 0.3312], ["Te", "4i", 0.4488, 0, 0.6659], ["Te", "8j", 0.2071, 0.2495, 0.1711]], "relaxed_in": "r²SCAN+rVV10", "starting_structure": "a guess, made by putting other elements into another crystal's structure, and relaxing or resizing it with learned potentials"}, "ground_state": {"method": "r²SCAN+rVV10", "program": "dft", "energy_above_hull_meV_per_atom": 10}, "notes_on_the_results": {"notes": ["By their coarse meshes of k-points, the list's energies can be several meV off.", "This is the lowest state found from 23 collinear starts. The list's distances and energies, per Mn, are from rougher runs with fewer k-points, on the structure relaxed from parallel spins. With the two compared states relaxed and with the full k-points, the best other state lies 30 meV per Mn higher. The list leaves out further states, from +80 up."]}}